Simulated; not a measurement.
{"series": "Ordered monolayers: R = 1H,1H,2H,2H-perfluorodecyl; bare rutile GeO₂(110); 3.74 molecules per nm²", "what_changes": "the head", "about": "These values are gathered from the members' own records, and the series may have further members that aren't given here. A pair of members is compared in the methods that have both. The methods disagree on it if two put it in opposite orders, each by more than any stated margin, and it's otherwise too close to tell if one is within that margin. Signs are counted likewise. A percentage is null where the mean size is within the margin. Agreement between methods doesn't show that they're right.", "quantities": [{"quantity": "the energy of the equation, per molecule, in eV", "methods_and_checks": ["Plane-wave PAW DFT in VASP 6.6.1, at 0 K with no vibrations. rev-vdW-DF2 relaxed the structures, and r²SCAN+rVV10, optB88-vdW and BEEF-vdW are single points on those. These calculations missed our marks against measured monolayers, as their changes of work function are off by 69 to 87%, mostly too negative, and their energies are unchecked. A second, harder search of 55 random layers found a packing over 0.1 eV lower for 3 of them, by up to 0.3 eV (16%). It moved their changes of work function, which depend strongly on the packing, by about 0.14 eV (12%) on average, and by up to 1.6 eV."], "members": [{"member": "R–COOH → RCOO* + H*", "rev-vdW-DF2": -2.38, "r²SCAN+rVV10": -2.82, "optB88-vdW": -2.94, "BEEF-vdW": -2.15}, {"member": "R–NH₂ → RNH₂*", "rev-vdW-DF2": -2.11, "r²SCAN+rVV10": -2.51, "optB88-vdW": -2.68, "BEEF-vdW": -1.85}, {"member": "R–OH → RO* + H*", "note": "Protons moved as it relaxed. In each cell the molecules have given 1 to the face, where by the equation they give 2. The values are of the relaxed structure.", "rev-vdW-DF2": -2.07, "r²SCAN+rVV10": -2.42, "optB88-vdW": -2.64, "BEEF-vdW": -1.87}, {"member": "R–PO(OH)₂ → RPO₃H* + H*", "note": "A proton has passed between the cell's heads, which hold 0 and 2 acidic H, so the equation gives only their average form.", "rev-vdW-DF2": -3.15, "r²SCAN+rVV10": -3.73, "optB88-vdW": -3.77, "BEEF-vdW": -2.68}, {"member": "R–SH → RS* + H*", "rev-vdW-DF2": -1.85, "r²SCAN+rVV10": -2.19, "optB88-vdW": -2.37, "BEEF-vdW": -1.6}, {"member": "R–SO₃H → RSO₃* + H*", "rev-vdW-DF2": -2.56, "r²SCAN+rVV10": -3.09, "optB88-vdW": -3.19, "BEEF-vdW": -2.27}], "agreement": {"margin": 0.1, "all methods": {"on_each_member's_sign": {"agree": 6, "disagree": 0}, "on_each_pair's_order": {"agree": 14, "disagree": 0, "too_close_to_tell": 1}}, "r²SCAN+rVV10 against rev-vdW-DF2": {"on_each_member's_sign": {"agree": 6, "disagree": 0}, "on_each_pair's_order": {"agree": 14, "disagree": 0, "too_close_to_tell": 1}, "mean_difference": -0.44, "mean_absolute_difference_as_percent_of_the_mean_size": 18.7, "mean_absolute_difference_in_changes_between_members_as_percent_of_their_mean_size": 21.6}, "optB88-vdW against rev-vdW-DF2": {"on_each_member's_sign": {"agree": 6, "disagree": 0}, "on_each_pair's_order": {"agree": 14, "disagree": 0, "too_close_to_tell": 1}, "mean_difference": -0.578, "mean_absolute_difference_as_percent_of_the_mean_size": 24.6, "mean_absolute_difference_in_changes_between_members_as_percent_of_their_mean_size": 8.9}, "BEEF-vdW against rev-vdW-DF2": {"on_each_member's_sign": {"agree": 6, "disagree": 0}, "on_each_pair's_order": {"agree": 14, "disagree": 0, "too_close_to_tell": 1}, "mean_difference": 0.283, "mean_absolute_difference_as_percent_of_the_mean_size": 12.0, "mean_absolute_difference_in_changes_between_members_as_percent_of_their_mean_size": 18.7}}}, {"quantity": "the change of work function, in eV", "methods_and_checks": ["Plane-wave PAW DFT in VASP 6.6.1, at 0 K with no vibrations. rev-vdW-DF2 relaxed the structures, and r²SCAN+rVV10, optB88-vdW and BEEF-vdW are single points on those. These calculations missed our marks against measured monolayers, as their changes of work function are off by 69 to 87%, mostly too negative, and their energies are unchecked. A second, harder search of 55 random layers found a packing over 0.1 eV lower for 3 of them, by up to 0.3 eV (16%). It moved their changes of work function, which depend strongly on the packing, by about 0.14 eV (12%) on average, and by up to 1.6 eV."], "members": [{"member": "R–COOH → RCOO* + H*", "rev-vdW-DF2": -1.26, "r²SCAN+rVV10": -1.32, "optB88-vdW": -1.25, "BEEF-vdW": -1.17}, {"member": "R–NH₂ → RNH₂*", "rev-vdW-DF2": -1.88, "r²SCAN+rVV10": -1.93, "optB88-vdW": -1.88, "BEEF-vdW": -1.85}, {"member": "R–OH → RO* + H*", "note": "Protons moved as it relaxed. In each cell the molecules have given 1 to the face, where by the equation they give 2. The values are of the relaxed structure.", "rev-vdW-DF2": -0.79, "r²SCAN+rVV10": -0.81, "optB88-vdW": -0.78, "BEEF-vdW": -0.73}, {"member": "R–PO(OH)₂ → RPO₃H* + H*", "note": "A proton has passed between the cell's heads, which hold 0 and 2 acidic H, so the equation gives only their average form.", "rev-vdW-DF2": -0.69, "r²SCAN+rVV10": -0.73, "optB88-vdW": -0.68, "BEEF-vdW": -0.62}, {"member": "R–SH → RS* + H*", "rev-vdW-DF2": -0.48, "r²SCAN+rVV10": -0.47, "optB88-vdW": -0.47, "BEEF-vdW": -0.4}, {"member": "R–SO₃H → RSO₃* + H*", "rev-vdW-DF2": -0.19, "r²SCAN+rVV10": -0.2, "optB88-vdW": -0.18, "BEEF-vdW": -0.09}], "agreement": {"margin": 0.3, "all methods": {"on_each_member's_sign": {"agree": 5, "disagree": 0, "too_close_to_tell": 1}, "on_each_pair's_order": {"agree": 12, "disagree": 0, "too_close_to_tell": 3}}, "r²SCAN+rVV10 against rev-vdW-DF2": {"on_each_member's_sign": {"agree": 5, "disagree": 0, "too_close_to_tell": 1}, "on_each_pair's_order": {"agree": 12, "disagree": 0, "too_close_to_tell": 3}, "mean_difference": -0.0283, "mean_absolute_difference_as_percent_of_the_mean_size": 3.6, "mean_absolute_difference_in_changes_between_members_as_percent_of_their_mean_size": 4.5}, "optB88-vdW against rev-vdW-DF2": {"on_each_member's_sign": {"agree": 5, "disagree": 0, "too_close_to_tell": 1}, "on_each_pair's_order": {"agree": 12, "disagree": 0, "too_close_to_tell": 3}, "mean_difference": 0.00833, "mean_absolute_difference_as_percent_of_the_mean_size": 0.9, "mean_absolute_difference_in_changes_between_members_as_percent_of_their_mean_size": 0.5}, "BEEF-vdW against rev-vdW-DF2": {"on_each_member's_sign": {"agree": 5, "disagree": 0, "too_close_to_tell": 1}, "on_each_pair's_order": {"agree": 12, "disagree": 0, "too_close_to_tell": 3}, "mean_difference": 0.0717, "mean_absolute_difference_as_percent_of_the_mean_size": 8.1, "mean_absolute_difference_in_changes_between_members_as_percent_of_their_mean_size": 4.1}}}]}